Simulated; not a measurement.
{"formula": "K2PI5", "space_group": "I4mm", "property": "band gap", "method": {"name": "HSE06, without phonons or spin–orbit coupling, but for the values that name the coupling", "program": "dft", "known_error": "In our tests on 150 semiconductors to which it gave 1 to 4 eV, HSE06 missed the measured gap by 0.3 eV on average, and was up to about 1 eV too narrow in ionic ones."}, "notes": ["HSE06's band edges were sought on its k-mesh, at points where the ground state's bands lie at or near their edges, and where its own levels pointed to a narrower gap. So a place that symmetry doesn't fix is usually taken from those bands, and is only rough.", "The change that spin–orbit coupling makes to the gap is from HSE06 made self-consistent with it.", "In our tests on 16 gaps under 4 eV, HSE06 with the coupling was 0.2 eV narrower than measured on average, and it can be 1 eV narrower in an ionic crystal.", "Coordinates of k are in the reciprocal axes of the conventional cell."], "values": {"band_gap_eV": 2.39, "gap_type": "indirect", "valence_top_at": "near k = (0.61, 0.39, 0.01)", "conduction_bottom_at": "zone-boundary point k = (0.5, 0, 0.5)", "least_direct_gap_eV": 2.56, "least_direct_gap_at": "zone-boundary point k = (0.5, 0, 0.5)", "band_gap_with_spin_orbit_eV": 2.18, "least_direct_gap_with_spin_orbit_eV": 2.39}, "structure": {"cell": {"a": 8.34, "c": 9.588}, "sites": [["K", "4b", 0, 0.5, 0], ["P", "2a", 0, 0, 0.2308], ["I", "2a", 0, 0, -0.0248], ["I", "8c", 0.2372, 0.2372, 0.2513]], "relaxed_in": "r²SCAN+rVV10", "starting_structure": "a guess, made by putting other elements into a known structure and scaling its cell"}, "ground_state": {"method": "r²SCAN+rVV10", "program": "dft", "energy_above_hull_meV_per_atom": 69, "band_gap_eV": 1.91, "band_gap_with_spin_orbit_eV": 1.73, "magnetic_order": "none"}, "run_times": {"this_property": ["HSE06 single point with band energies, 2 runs (8 atoms): 28 s (16 k-points, bands at 4 k-points) and 56 s (3×3×3 k-mesh, bands at 5 k-points) on 16 vCPUs (Intel Xeon).", "HSE06+SOC single point with band energies (8 atoms, 16 k-points, bands at 4 k-points): 4.2 min on 16 vCPUs (Intel Xeon).", "Together these used 89 vCPU-minutes."]}}